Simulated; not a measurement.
{"material": "amorphous Al₄₆Si₃₂Sr₂₂ oxide", "family": "silicate, aluminate and oxynitride glasses", "design": {"Al": 46, "Mg": 0, "Sr": 22, "La": 0, "Y": 0, "Sc": 0, "Ta": 0, "Ti": 0, "nitrogen": 0}, "nominal_atomic_percent": {"Al": 18.04, "Si": 12.55, "Sr": 8.63, "O": 60.78}, "method": "One small cell of this glass, which a learned potential quenched from the melt. r²SCAN in the DFT code relaxed the atoms without spin, in a cell whose volume the potential had set, and HSE06 was run on the result. A gap lies between a cell's highest filled and lowest empty levels at Γ, so tail and defect states count. The formation energy is from the elements' crystals and O₂ and N₂ molecules, with no correction. The quench is many orders of magnitude faster than any real melt's, and the glass has no hydrogen or pores, so a deposited film may be denser or lighter. This composition may crystallise or unmix when it is really melted.", "check_against_measurements": "None of these values has been checked against measurements.", "atoms_in_the_cell": {"Al": 14, "O": 48, "Si": 10, "Sr": 7}, "shows_crystalline_order": false, "formation_energy_ev_per_atom": -3.146, "r2scan_gap_ev": 4.467, "hse06_gap_ev": 5.561, "relaxation": {"converged": true, "steps": 10, "energy_change_ev": -0.107, "largest_force_left_ev_per_angstrom": 0.018}, "structure_from_the_learned_potential": {"cubic_cell_side_angstrom": 10.364, "positions_angstrom": {"Al": [[9.008, 8.75, 7.975], [2.752, 1.082, 8.202], [6.349, 4.198, 7.753], [7.792, 6.233, 9.423], [0.4, 10.294, 6.09], [0.088, 1.12, 8.763], [8.02, 5.749, 6.335], [6.475, 3.213, 4.959], [2.828, 5.177, 1.367], [0.578, 7.092, 2.86], [6.816, 8.287, 5.615], [1.642, 10.058, 0.553], [7.643, 2.169, 2.371], [6.624, 9.851, 1.172]], "O": [[3.761, 2.25, 9.28], [2.936, 3.996, 5.003], [3.393, 1.771, 6.635], [2.584, 4.556, 10.107], [7.228, 9.574, 4.503], [3.623, 10.104, 3.31], [2.822, 4.08, 7.627], [7.493, 6.776, 5.071], [6.655, 6.349, 0.35], [7.275, 3.558, 3.403], [1.545, 5.858, 2.21], [3.809, 9.979, 8.159], [1.541, 0.583, 2.063], [7.451, 8.706, 7.214], [3.348, 9.644, 0.39], [5.162, 3.683, 6.466], [8.26, 9.402, 0.933], [10.351, 8.61, 6.73], [4.898, 2.676, 4.108], [5.715, 8.358, 1.625], [9.193, 10.318, 8.686], [7.497, 4.106, 6.178], [4.117, 6.356, 1.231], [4.988, 4.666, 8.88], [5.067, 8.232, 5.593], [1.564, 0.909, 9.678], [7.223, 3.062, 8.807], [4.947, 5.376, 3.884], [9.469, 7.233, 1.819], [1.115, 0.897, 7.337], [8.846, 4.916, 9.8], [0.489, 8.833, 0.245], [9.84, 2.728, 9.005], [7.049, 5.895, 7.868], [3.42, 3.812, 2.3], [1.46, 10.327, 4.767], [8.331, 2.754, 0.887], [9.633, 6.133, 6.882], [1.661, 8.47, 2.899], [8.918, 7.627, 9.449], [8.642, 1.219, 3.432], [1.806, 6.696, 6.807], [0.184, 6.938, 4.561], [5.814, 10.168, 9.942], [9.162, 0.506, 5.898], [6.867, 1.541, 5.515], [6.366, 1.011, 1.95], [4.759, 7.821, 9.481]], "Si": [[4.066, 4.048, 3.77], [8.029, 0.602, 4.763], [3.635, 3.843, 9.093], [5.296, 7.183, 0.554], [9.384, 8.333, 0.6], [2.005, 10.006, 3.303], [8.523, 3.315, 9.782], [0.416, 7.075, 6.131], [4.405, 9.449, 9.561], [3.556, 3.329, 6.343]], "Sr": [[4.053, 1.534, 1.598], [4.692, 0.291, 5.262], [0.668, 5.01, 8.573], [7.043, 0.765, 7.979], [3.993, 7.613, 3.421], [4.153, 6.766, 7.238], [7.418, 5.861, 2.812]]}}, "structure_relaxed_by_dft": {"cubic_cell_side_angstrom": 10.364, "positions_angstrom": {"Al": [[8.99, 8.769, 7.983], [2.74, 1.085, 8.192], [6.34, 4.201, 7.747], [7.79, 6.235, 9.427], [0.376, 10.281, 6.075], [0.073, 1.119, 8.749], [8.02, 5.749, 6.334], [6.518, 3.197, 4.927], [2.827, 5.168, 1.373], [0.6, 7.112, 2.849], [6.803, 8.267, 5.624], [1.631, 10.089, 0.57], [7.705, 2.128, 2.36], [6.618, 9.861, 1.182]], "O": [[3.748, 2.258, 9.269], [2.98, 4.042, 4.999], [3.373, 1.775, 6.61], [2.578, 4.569, 10.101], [7.167, 9.574, 4.524], [3.616, 10.099, 3.333], [2.81, 4.08, 7.625], [7.514, 6.777, 5.065], [6.65, 6.358, 0.353], [7.329, 3.531, 3.371], [1.553, 5.844, 2.234], [3.816, 9.991, 8.159], [1.552, 0.62, 2.074], [7.439, 8.697, 7.223], [3.336, 9.674, 0.396], [5.149, 3.685, 6.491], [8.246, 9.392, 0.948], [10.351, 8.604, 6.778], [4.933, 2.68, 4.1], [5.692, 8.371, 1.633], [9.155, 10.338, 8.705], [7.48, 4.115, 6.168], [4.12, 6.355, 1.23], [4.982, 4.677, 8.902], [5.05, 8.191, 5.63], [1.548, 0.925, 9.67], [7.216, 3.067, 8.801], [5.008, 5.372, 3.861], [9.488, 7.237, 1.817], [1.098, 0.89, 7.324], [8.845, 4.91, 9.803], [0.467, 8.875, 0.229], [9.838, 2.743, 8.952], [7.046, 5.894, 7.87], [3.459, 3.821, 2.299], [1.425, 10.229, 4.753], [8.361, 2.679, 0.837], [9.639, 6.12, 6.862], [1.682, 8.489, 2.788], [8.913, 7.63, 9.45], [8.674, 1.157, 3.433], [1.8, 6.694, 6.863], [0.266, 7.013, 4.572], [5.806, 10.195, 9.949], [9.116, 0.436, 5.93], [6.876, 1.538, 5.5], [6.372, 1.015, 1.972], [4.759, 7.851, 9.494]], "Si": [[4.113, 4.05, 3.767], [8.022, 0.572, 4.758], [3.622, 3.85, 9.085], [5.289, 7.198, 0.564], [9.38, 8.337, 0.61], [1.999, 10.002, 3.282], [8.528, 3.306, 9.759], [0.425, 7.085, 6.155], [4.399, 9.478, 9.575], [3.549, 3.337, 6.339]], "Sr": [[4.043, 1.544, 1.628], [4.709, 0.28, 5.253], [0.663, 5.01, 8.555], [7.017, 0.773, 7.957], [3.974, 7.598, 3.445], [4.141, 6.768, 7.284], [7.399, 5.832, 2.821]]}}, "run_times": ["a learned potential's quench at 7 K/ps in LAMMPS, 4 melts to a run, 4 runs (398 to 400 atoms): 3,402 to 3,432 s each on 4 vCPUs (AMD EPYC).", "a learned potential's quench of 6 small cells in LAMMPS (79 atoms): 191 s on 4 vCPUs (AMD EPYC).", "r²SCAN relaxation, 6 runs (77 to 79 atoms): 32 to 51 s each on 16 vCPUs (Intel Xeon).", "r²SCAN single point, 6 runs (77 to 79 atoms): 7 to 16 s each on 16 vCPUs (Intel Xeon).", "HSE06 single point, 6 runs (77 to 79 atoms): 16 to 47 s each on 16 vCPUs (Intel Xeon)."]}